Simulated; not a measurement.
{"formula": "V5Ni4P4", "space_group": "I4/m", "property": "orbital make-up of the electronic states", "method": {"name": "r²SCAN, with Löwdin's projections of the states", "program": "our DFT code", "known_error": "In our tests on 61 crystals, our DFT code and VASP agreed within 0.05 eV on a centre and 1 point on a share nine times in ten, but another choice of orbitals often changes a share by 10 to 60% of itself, and typically moves a centre by 0.1 eV, or by 0.3 for an early metal's d and 0.7 for a metal's p."}, "notes": ["Our DFT code projects the states on free atoms' orbitals, made orthogonal by Löwdin's method, and our own script averages over energy, so counts and shares are approximate.", "A shell's centre is the mean energy of the middle 80% of its filled states, over all its element's atoms, and its marks are the means around their 10% and 90% points. Its count includes its share of the bonds, so a formally empty shell has one too.", "Energies are from the Fermi level, and states are counted down to −12 eV, or −17 for V 3d and P 3p. A shell may have gaps between its marks, so its centre is a mean and needn't be a level. Weight in a distant band can pull a mark far out, and the centre too.", "Densities of states are of both spins, and are converged to about 5%, except beside narrow peaks and in dips. Those at the Fermi level are averaged over about 0.1 eV, so beside a steep edge they take in its tail.", "The rest of the states lies in shells that aren't named, such as most elements' outer s, or in no orbital, as between the atoms. Most metals' empty p shells aren't projected on, so their neighbours' counts and shares take in part of that weight."], "structure": {"cell": {"a": 9.447, "c": 3.388}, "sites": [["V", "2a", 0, 0, 0], ["V", "8h", 0.3092, 0.3753, 0], ["Ni", "8h", 0.1107, 0.5885, 0], ["P", "8h", 0.0606, 0.2498, 0]], "relaxed_in": "r²SCAN", "starting_structure": "a guess, made by putting other elements into another crystal's structure, and relaxing or resizing it with learned potentials"}, "values": {"filled_shells": {"V 3d": {"electrons_per_atom": 4.1, "centre_eV": -2.26, "lower_mark_eV": -5.9, "upper_mark_eV": -0.4}, "Ni 3d": {"electrons_per_atom": 8.8, "centre_eV": -2.5, "lower_mark_eV": -4.8, "upper_mark_eV": -0.8}, "P 3p": {"electrons_per_atom": 3.8, "centre_eV": -5.55, "lower_mark_eV": -7.4, "upper_mark_eV": -2.7}}, "states_at_the_fermi_level_per_eV_per_atom": 0.58, "mean_states_per_eV_per_atom_in_ranges_from_the_fermi_level": {"−1.5 to 0 eV": 0.87, "−0.3 to 0 eV": 0.72, "0 to 0.3 eV": 0.53, "0 to 1.5 eV": 0.83}, "shares_at_the_fermi_level_percent": {"V 3d": 63, "Ni 3d": 28, "P 3p": 4, "the rest": 5}, "states_at_the_fermi_level_per_eV_per_atom_of_its_element": {"V 3d": 0.95, "Ni 3d": 0.52, "P 3p": 0.08}}, "ground_state": {"method": "r²SCAN", "program": "our DFT code", "energy_above_hull_meV_per_atom": 0, "magnetic_order": "none"}, "notes_on_the_results": {"notes": ["Within 1.5 eV of the Fermi level the density of states, per eV and atom and averaged over about 0.1 eV, is highest (1.28) at +1.40 eV. Within 1.5 eV of the Fermi level it is lowest (0.52) at +0.25 eV."]}, "run_times": {"this_property": ["Our DFT code, r²SCAN single point with density of states (13 atoms, 11×11×11 k-mesh, 21×21×21 k-mesh for the density of states): 2.0 min on 16 vCPUs (AMD EPYC)."]}}